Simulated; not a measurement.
{"formula": "FrBi4F13", "space_group": "I-4", "property": "band gap", "method": {"name": "HSE06, without phonons or spin–orbit coupling, but for the values that name the coupling", "program": "dft", "known_error": "In our tests on 56 compounds of Tl, Pb or Bi, HSE06 without spin–orbit coupling missed the measured gap by 0.5 eV on average, and was usually too wide."}, "notes": ["HSE06's band edges were sought on its k-mesh, at points where the ground state's bands lie at or near their edges, and where its own levels pointed to a narrower gap. So a place that symmetry doesn't fix is usually taken from those bands, and is only rough.", "The change that spin–orbit coupling makes to the gap is from HSE06 made self-consistent with it.", "In our tests on 16 gaps under 4 eV, HSE06 with the coupling was 0.2 eV narrower than measured on average, and it can be 1 eV narrower in an ionic crystal.", "Coordinates of k are in the reciprocal axes of the conventional cell.", "The remaining notes are on the crystal's structure and ground state.", "Nearly all the compounds of Fr from which the hull is built are copies of like elements' compounds, so a missing competing phase is likelier than usual."], "structure": {"cell": {"a": 9.354, "c": 6.636}, "sites": [["Fr", "2a", 0, 0, 0], ["Bi", "8g", 0.0393, 0.3062, 0.4996], ["F", "2c", 0, 0.5, 0.25], ["F", "8g", 0.0575, 0.3604, 0.893], ["F", "8g", 0.0961, 0.8527, 0.6409], ["F", "8g", 0.1171, 0.749, 0.276]], "relaxed_in": "r²SCAN", "starting_structure": "a guess, made by putting other elements into another crystal's structure, with its cell estimated from like compounds, by learned potentials and a fit to DFT's volumes"}, "values": {"band_gap_eV": 6.41, "gap_type": "indirect", "valence_top_at": "Γ", "conduction_bottom_at": "near k = (0, 0, 0.58)", "least_direct_gap_eV": 6.65, "least_direct_gap_at": "near k = (0, 0, 0.53)", "band_gap_with_spin_orbit_eV": 5.69, "least_direct_gap_with_spin_orbit_eV": 5.87}, "ground_state": {"method": "r²SCAN", "program": "dft", "energy_above_hull_meV_per_atom": 15, "band_gap_eV": 5.56, "band_gap_with_spin_orbit_eV": 4.82, "magnetic_order": "none"}, "run_times": {"this_property": ["HSE06 single point with band energies, 2 runs (18 atoms, 3×3×3 k-mesh): 24 s (bands at 4 k-points) and 26 s (bands at 6 k-points) on 32 vCPUs (Intel Xeon).", "HSE06+SOC single point with band energies (18 atoms, 3×3×3 k-mesh, bands at 4 k-points): 10 min on 32 vCPUs (Intel Xeon).", "Together these used 6.0 vCPU-hours."]}}